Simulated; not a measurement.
{"formula": "Ba5LaO6", "space_group": "C2/m", "property": "plasma frequency and Fermi velocity", "method": {"name": "r²SCAN", "program": "The DFT code and BoltzTraP2 26.3.1", "known_error": "In our tests on 28 metals, its plasma frequencies missed the measured ones by 13% in the median and were mostly too high, most of all in the magnets Fe and FeSn, at 1.7 and 2.6 times the measured."}, "notes": ["BoltzTraP2 interpolated the bands from 249 irreducible k-points. The sums over the Fermi surface are at 300 K, without spin–orbit coupling. The plasma frequency is Drude's, unscreened. All electrons are taken to have one mean free path λ, which isn't calculated. Correlations that make electrons heavier are left out."], "structure": {"cell": {"a": 6.696, "b": 11.609, "c": 6.677, "beta": 109.42}, "sites": [["Ba", "2a", 0, 0, 0], ["Ba", "4g", 0, 0.3332, 0], ["Ba", "4h", 0, 0.1669, 0.5], ["La", "2d", 0, 0.5, 0.5], ["O", "4i", 0.2747, 0, 0.7366], ["O", "8j", 0.229, 0.3484, 0.7311]], "relaxed_in": "r²SCAN", "starting_structure": "a guess, made by putting other elements into another crystal's structure, and relaxing or resizing it with learned potentials"}, "values": {"plasma_frequency_eV": 2.68, "rms_fermi_velocity_1e5_m_per_s": 5.52, "resistivity_times_mean_free_path_1e-16_ohm_m2": 38.7, "lowest_plasma_frequency_eV": 2.43, "highest_plasma_frequency_eV": 3.1, "resistivity_times_mean_free_path_along_best_axis_1e-16_ohm_m2": 30.0, "resistivity_times_mean_free_path_along_worst_axis_1e-16_ohm_m2": 46.3}, "ground_state": {"method": "r²SCAN", "program": "dft", "energy_above_hull_meV_per_atom": 8, "magnetic_order": "none"}, "notes_on_the_results": {"notes": ["The plasma frequency is 3.10 eV at 7° from [101], 2.47 at 7° from [10−1] and 2.43 along b, with a root mean square of 2.68. On their own k-mesh, these sums have 0.18 states per eV and atom at the Fermi level.", "The resistivity times λ is 30.0 × 10⁻¹⁶ Ω m² at 8° from [101], 44.2 at 8° from [10−1] and 46.3 along b, with a harmonic mean of 38.7.", "The remaining notes are on the crystal's structure and ground state.", "The ground state's Fermi level lies about 0.7 eV above a gap of about 2.4 eV, with 1 electron between them for every 12 atoms."]}, "run_times": {"this_property": ["r²SCAN single point with band energies, 3 runs (12 atoms, 192 k-points): from 12 s (bands at 94 k-points) to 20 s (bands at 249 k-points) on 16 vCPUs (AMD EPYC), summing to 51 s.", "BoltzTraP2, band interpolation and Boltzmann transport, 2 runs (12 atoms, 3 bands): 3 s (94 irreducible k-points) and 4 s (249 irreducible k-points) on 4 vCPUs (AMD EPYC).", "Together these used 14 vCPU-minutes."]}}